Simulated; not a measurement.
{"material": "I4/mcm CuAl₂(211) on Pca2₁ HfO₂(110)", "family": "metals on semiconductors and insulators", "design": {"substrate": "HfO2 Pca2_1", "film": "CuAl2", "fit": 1}, "method": "One abrupt interface between two stoichiometric slabs in vacuum, at 0 K, with the film strained to the substrate. Indices are on the axes of each space group's standard setting. Each crystal was relaxed beforehand in r²SCAN+rVV10 in VASP. The learned potential PET-MAD ranked its faces and endings, and with D3 chose the arrangement, and but for magnetic metals and some other magnets set the film's thinning and inner displacements and each slab's far face, which DFT holds as they are. r²SCAN+rVV10 in our DFT code (PAW, 480 eV, dipole correction) relaxed up to 6 Å on each side of the interface, and the same atoms of each slab alone, for up to three pairs of endings. The values are those of the pair with the highest work of separation less the cost of its two cuts, which is the potential's less what the bare slabs gain in DFT. Band edges are those of the unstrained bulk crystals in HSE06, plus any spin–orbit shift from r²SCAN in VASP, lined up by the atoms' potentials in each slab's middle, and followed to the interface along any field there.", "check_against_measurements": {"summary": "The barriers were compared with published measurements on 249 pairs, whatever face was measured and with a pair's two barriers related by its measured gap, and were 0.45 eV off for electrons and 0.53 for holes (root mean square), with the largest misses on wide gaps. Their differences between two substrates under one metal beat predicting none, though for electrons only narrowly without the gaps of over 5 eV, but those between two metals on one substrate didn't: they were 0.44 eV off against 0.38, though 70% of those measured at 0.2 eV or more had the right sign. The works were compared with those of 62 pairs, mostly from liquid drops on ceramics or glass and then raised by 28% (the median by which the solid metals' calculated surface energies exceed their liquids' measured surface tensions), and were 0.76 J/m² too high on average, most of all on nitrides, SiC and diamond, and their differences were worse than predicting none (1.04 against 0.54 J/m²). The dipole is unchecked. Where two metals' barriers were calculated to differ by 0.65 eV or more, the measured difference was typically a third of that, so a ranking of metals is the calculation's, and may not hold in real contacts. The 25 electron barriers that were calculated at 0.6 eV or less, with 1.5 eV or more for holes, were 0.5 eV too low on average. About a fifth of the library was added after this comparison: most of its magnets, ordered alloys and semimetals, every crystal of over 24 atoms, and those with Pr, Nd or a noble gas. Eleven electron barriers with those metals, seven of them Cr's, were then 0.77 eV off, or 0.43 without Cr on BN, which was 2.2 eV too low. Three more were stopped unfinished.", "properties": {"electron barrier": {"bar": "missed, with an error in a change of substrate of 0.63 eV, against a bar of 0.40 and 1.31 for predicting no change", "least_change_taken_as_resolved": "0.65 eV"}, "hole barrier": {"bar": "missed, with an error in a change of substrate of 0.80 eV, against a bar of 0.40 and 1.71 for predicting no change", "least_change_taken_as_resolved": "0.8 eV"}}, "failed": {"a barrier's change between two metals on one substrate": "an error of 0.44 eV, against a bar of 0.40 and 0.38 for predicting no change", "work of separation": "an error in a change of 1.04 J/m², against a bar of 0.45 and 0.54 for predicting no change"}}, "known_limit": "Against measurements of liquid metals on crystals with a gap, this method's works of separation did worse than predicting no change. They are those of ideal, clean faces, and can be many times the measured ones, above all on diamond, SiC and nitrides.", "warnings": ["Nothing tests how far the two crystals would react in time, or whether this interface could be grown. Other faces, endings or oxygen contents can give very different values."], "caution": "Some of these results are doubtful; see the notes after them.", "substrate": {"formula": "HfO2", "space_group": "Pca2_1", "lattice_lengths_A": [5.223, 5.015, 5.037], "face": "(110)", "cells_in_the_ending": 1, "outer_planes_before_relaxing": "HfO₃, Hf at 0.4 Å, O at 0.9 Å, O at 1.3 Å", "on_the_relaxed_bare_face": "each element's outermost atom lies at a depth of 0.0 Å for O and 0.4 Å for Hf", "hse06_gap_eV": 6.04, "r2scan_rvv10_gap_without_spin_orbit_coupling_eV": 4.95, "spin_orbit_coupling_included": true, "bare_ionisation_energy_eV": 7.11, "bare_electron_affinity_eV": 1.07}, "film": {"formula": "CuAl2", "space_group": "I4/mcm", "lattice_lengths_A": [5.99, 5.99, 4.791], "face": "(211)", "cells_in_the_ending": 1, "outer_planes_before_relaxing": "CuAl, Al₂ at 0.6 Å, CuAl at 1.1 Å, CuAl at 2.4 Å", "on_the_relaxed_bare_face": "each element's outermost atom lies at a depth of 0.0 Å for Cu and 0.3 Å for Al", "note": "The lattice lengths are the unstrained crystal's, and the bare levels the strained film's.", "bare_work_function_eV": 4.26}, "fit": "3 cells of CuAl₂(211) on 3 of HfO₂(110), with [1-1-1] along [001], in 109.4 Å² and 270 atoms; the film is strained by +4.0% and −4.6% in the plane and +1.0% along its normal", "values": {"electron_barrier_eV": 1.63, "hole_barrier_eV": 4.41, "work_of_separation_J_per_m2": 1.78, "shortest_distance_across_A": 1.79, "interface_dipole_eV": 1.56}, "standard_errors": {}, "definitions": {"electron_barrier_eV": "The substrate's conduction edge less the Fermi level.", "hole_barrier_eV": "The Fermi level less the substrate's valence edge.", "work_of_separation_J_per_m2": "The energy to part the interface into two relaxed slabs, with the film still strained.", "shortest_distance_across_A": "The shortest distance between an atom of the substrate and one of the film.", "interface_dipole_eV": "How far joining raises the film's levels against the substrate's, from where a common vacuum level puts them."}, "search": ["the learned potential PET-MAD, with D3's dispersion, relaxed 64 placings of 2 pairs of endings, and has a work of separation of 2.05 J/m² for this one", "HfO₂ ends, before relaxing and in one cell of its face, in HfO₃, Hf at 0.4 Å, O at 0.9 Å, O at 1.3 Å", "CuAl₂ ends, before relaxing and in one cell of its face, in CuAl, Al₂ at 0.6 Å, CuAl at 1.1 Å, CuAl at 2.4 Å"], "other_endings": ["in the same DFT with HfO₂ ending in O, Hf₂O at 0.6 Å, O₂ at 0.9 Å, HfO₃ at 2.4 Å, which ranks 0.28 J/m² behind: electron barrier 1.90 eV, hole barrier 4.15 eV, dipole +1.23 eV and work of separation 1.64 J/m², with a bare ionisation energy of 7.17 eV for HfO₂ and Al–O nearest across (its joined cell's furthest atom, of Al, moved 1.09 Å)"], "bonding": "shortest distance across 1.79 Å (Al–O, the film's atom first); contacts within 1.17 times their covalent radii and 0.7 Å of both atoms' shortest: Al–O 5.5 per nm² at 1.79–1.95 Å, Cu–O 0.9 per nm² at 1.99 Å, Al–Hf 5.5 per nm² at 2.94–3.41 Å, Cu–Hf 3.7 per nm² at 3.00–3.50 Å", "structure": {"cell_A": [[5.037, 0.0, 0.0], [0.0, 21.721, 0.0], [0.0, 0.0, 43.2]], "symbols": "O O O Hf Hf O O Hf Hf O O O O O O Hf Hf O O Hf Hf O O O O O O Hf Hf O O Hf Hf O O O O O O Hf Hf O O Hf Hf O O O O O O Hf Hf O O Hf Hf O O O O O O Hf Hf O O Hf Hf O O O O O O Hf Hf O O Hf Hf O O O O O O Hf Hf O O Hf Hf O O O O O O Hf Hf O O Hf Hf O O O O O O Hf Hf O O Hf Hf O O O O O O Hf Hf O O Hf Hf O O O O O O Hf Hf O O Hf Hf O O O O O O Hf Hf O O Hf Hf O O O O O O Hf Hf O O Hf Hf O O O O O O Hf Hf O O Hf Hf O O O Cu Al Al Al Al Cu Cu Al Al Al Al Cu Cu Al Al Al Al Cu Cu Al Al Al Al Cu Cu Al Al Al Al Cu Cu Al Al Al Al Cu Cu Al Al Al Al Cu Cu Al Al Al Al Cu Cu Al Al Al Al Cu Cu Al Al Al Al Cu Cu Al Al Al Al Cu Cu Al Al Al Al Cu Cu Al Al Al Al Cu Cu Al Al Al Al Cu Cu Al Al Al Al Cu", "substrate_atoms": 180, "positions_from_the_learned_potential_A": [[1.21, 3.31, 7.22], [3.4, 0.47, 7.25], [3.82, 3.24, 7.39], [0.03, 4.9, 7.66], [4.98, 1.58, 7.69], [0.85, 6.81, 7.74], [3.27, 5.32, 8.55], [2.53, 3.36, 8.97], [2.54, 7.16, 8.99], [1.27, 1.67, 9.32], [0.75, 4.51, 9.42], [3.82, 1.63, 9.43], [1.26, 6.79, 10.79], [3.22, 3.94, 10.84], [3.78, 6.7, 10.93], [0.02, 1.24, 11.1], [5.02, 5.04, 11.25], [0.7, 3.07, 11.7], [3.21, 1.58, 12.15], [2.52, 6.87, 12.65], [2.52, 3.38, 12.78], [1.26, 5.2, 12.92], [0.69, 0.69, 13.0], [3.78, 5.09, 13.03], [1.26, 3.04, 14.44], [3.21, 0.19, 14.48], [3.78, 2.92, 14.55], [0.0, 4.74, 14.7], [0.0, 1.25, 14.82], [0.69, 6.54, 15.33], [3.21, 5.05, 15.76], [2.52, 3.11, 16.27], [2.52, 6.85, 16.4], [1.26, 1.43, 16.54], [0.69, 4.16, 16.62], [3.78, 1.32, 16.65], [1.26, 6.51, 18.06], [3.21, 3.67, 18.09], [3.78, 6.39, 18.17], [0.0, 0.98, 18.31], [0.0, 4.72, 18.44], [0.7, 2.78, 18.97], [3.23, 1.28, 19.41], [2.53, 6.57, 19.87], [2.53, 3.09, 19.98], [1.26, 4.91, 20.19], [0.73, 0.42, 20.27], [3.78, 4.8, 20.3], [1.3, 2.75, 21.75], [3.26, 7.08, 21.75], [3.81, 2.66, 21.76], [0.01, 4.45, 21.96], [0.0, 0.98, 22.08], [0.7, 6.22, 22.61], [3.3, 4.75, 23.17], [2.55, 2.82, 23.47], [2.45, 6.63, 23.57], [1.21, 1.17, 23.85], [0.82, 3.88, 23.95], [3.7, 1.05, 23.75], [1.21, 10.55, 7.22], [3.4, 7.71, 7.25], [3.82, 10.48, 7.39], [0.03, 12.14, 7.66], [4.98, 8.82, 7.69], [0.85, 14.05, 7.74], [3.27, 12.56, 8.55], [2.53, 10.6, 8.97], [2.54, 14.4, 8.99], [1.27, 8.91, 9.32], [0.75, 11.75, 9.42], [3.82, 8.87, 9.43], [1.26, 14.03, 10.79], [3.22, 11.18, 10.84], [3.78, 13.94, 10.93], [0.02, 8.48, 11.1], [5.02, 12.28, 11.25], [0.7, 10.31, 11.7], [3.21, 8.82, 12.15], [2.52, 14.11, 12.65], [2.52, 10.62, 12.78], [1.26, 12.44, 12.92], [0.69, 7.93, 13.0], [3.78, 12.33, 13.03], [1.26, 10.28, 14.44], [3.21, 7.43, 14.48], [3.78, 10.16, 14.55], [0.0, 11.99, 14.7], [0.0, 8.49, 14.82], [0.69, 13.79, 15.33], [3.21, 12.29, 15.76], [2.52, 10.35, 16.27], [2.52, 14.09, 16.4], [1.26, 8.67, 16.54], [0.69, 11.4, 16.62], [3.78, 8.56, 16.65], [1.26, 13.75, 18.06], [3.21, 10.91, 18.09], [3.78, 13.63, 18.17], [0.0, 8.22, 18.31], [0.0, 11.96, 18.44], [0.7, 10.02, 18.95], [3.25, 8.52, 19.44], [2.52, 13.81, 19.86], [2.51, 10.33, 19.98], [1.23, 12.18, 20.18], [0.74, 7.65, 20.27], [3.75, 12.04, 20.29], [1.25, 10.05, 21.66], [3.26, 14.34, 21.74], [3.75, 9.87, 21.79], [5.0, 11.7, 21.95], [5.03, 8.22, 22.04], [0.68, 13.47, 22.66], [3.19, 12.0, 23.12], [2.47, 10.04, 23.46], [2.48, 13.85, 23.57], [1.33, 8.36, 23.56], [0.59, 10.99, 23.84], [3.78, 8.33, 23.96], [1.21, 17.79, 7.22], [3.4, 14.95, 7.25], [3.82, 17.72, 7.39], [0.03, 19.38, 7.66], [4.98, 16.06, 7.69], [0.85, 21.29, 7.74], [3.27, 19.8, 8.55], [2.53, 17.84, 8.97], [2.54, 21.64, 8.99], [1.27, 16.16, 9.32], [0.75, 18.99, 9.42], [3.82, 16.11, 9.43], [1.26, 21.27, 10.79], [3.22, 18.42, 10.84], [3.78, 21.18, 10.93], [0.02, 15.72, 11.1], [5.02, 19.52, 11.25], [0.7, 17.55, 11.7], [3.21, 16.06, 12.15], [2.52, 21.36, 12.65], [2.52, 17.86, 12.78], [1.26, 19.68, 12.92], [0.69, 15.17, 13.0], [3.78, 19.57, 13.03], [1.26, 17.52, 14.44], [3.21, 14.68, 14.48], [3.78, 17.4, 14.55], [0.0, 19.23, 14.7], [0.0, 15.73, 14.82], [0.69, 21.03, 15.33], [3.21, 19.53, 15.76], [2.52, 17.59, 16.27], [2.52, 21.33, 16.4], [1.26, 15.91, 16.54], [0.69, 18.64, 16.62], [3.78, 15.8, 16.65], [1.26, 20.99, 18.06], [3.21, 18.15, 18.09], [3.78, 20.88, 18.17], [0.0, 15.46, 18.31], [0.0, 19.2, 18.44], [0.7, 17.26, 18.96], [3.25, 15.76, 19.44], [2.51, 21.05, 19.83], [2.51, 17.57, 19.99], [1.24, 19.41, 20.18], [0.75, 14.91, 20.28], [3.76, 19.27, 20.3], [1.27, 17.31, 21.71], [3.27, 21.56, 21.67], [3.78, 17.14, 21.81], [5.01, 18.95, 21.95], [5.03, 15.46, 22.07], [0.69, 20.75, 22.61], [3.25, 19.26, 23.18], [2.48, 17.31, 23.49], [2.48, 21.1, 23.48], [1.34, 15.63, 23.61], [0.67, 18.33, 23.92], [3.8, 15.57, 23.9], [4.57, 7.46, 35.98], [3.34, 11.53, 35.67], [0.62, 9.58, 35.49], [1.99, 7.03, 35.6], [0.78, 12.48, 35.19], [3.14, 9.16, 35.02], [1.93, 10.81, 33.73], [4.25, 7.54, 33.46], [3.21, 12.96, 33.22], [4.43, 10.4, 33.14], [1.69, 8.52, 32.87], [0.69, 12.47, 32.59], [4.55, 14.13, 31.4], [1.88, 10.84, 31.15], [4.19, 8.99, 30.87], [1.99, 13.7, 30.81], [4.34, 11.82, 30.47], [1.63, 8.55, 30.29], [0.55, 10.2, 28.97], [4.48, 14.13, 28.86], [1.82, 12.32, 28.55], [3.08, 9.73, 28.52], [0.07, 7.82, 28.38], [4.33, 11.91, 27.86], [2.99, 13.59, 26.57], [0.26, 10.82, 25.57], [4.16, 8.35, 25.74], [0.54, 13.46, 26.38], [2.79, 11.02, 26.24], [1.54, 8.9, 26.64], [2.89, 0.22, 35.98], [1.66, 4.29, 35.67], [3.97, 2.34, 35.49], [0.31, 21.51, 35.6], [4.14, 5.24, 35.19], [1.46, 1.92, 35.02], [0.25, 3.57, 33.73], [2.57, 0.3, 33.46], [1.53, 5.72, 33.22], [2.75, 3.16, 33.14], [0.01, 1.28, 32.87], [4.05, 5.23, 32.59], [2.87, 6.89, 31.4], [0.21, 3.6, 31.15], [2.51, 1.75, 30.87], [0.31, 6.46, 30.81], [2.62, 4.6, 30.53], [4.98, 1.31, 30.23], [3.72, 2.96, 29.03], [2.64, 6.91, 28.75], [4.91, 5.07, 28.51], [1.14, 2.5, 28.33], [3.67, 0.65, 28.16], [2.3, 4.65, 27.96], [1.06, 6.43, 26.58], [3.4, 2.99, 26.53], [1.02, 1.13, 25.75], [3.56, 5.78, 26.22], [0.79, 4.14, 25.72], [3.59, 0.78, 25.71], [1.21, 14.7, 35.98], [5.02, 18.77, 35.67], [2.3, 16.82, 35.49], [3.67, 14.27, 35.6], [2.46, 19.72, 35.19], [4.82, 16.4, 35.02], [3.61, 18.05, 33.73], [0.89, 14.78, 33.46], [4.89, 20.2, 33.22], [1.07, 17.64, 33.14], [3.37, 15.76, 32.87], [2.37, 19.71, 32.59], [1.19, 21.37, 31.4], [3.56, 18.08, 31.15], [0.83, 16.23, 30.87], [3.66, 20.94, 30.81], [0.98, 19.07, 30.49], [3.34, 15.79, 30.28], [2.24, 17.45, 29.07], [1.2, 21.38, 28.85], [3.66, 19.52, 28.58], [4.77, 16.93, 28.39], [1.95, 15.13, 28.27], [1.04, 19.08, 27.88], [4.89, 20.7, 26.63], [2.71, 17.68, 26.62], [4.09, 15.6, 25.7], [2.37, 20.53, 26.42], [0.18, 18.28, 25.63], [1.49, 15.68, 25.9]], "relaxed_positions_A": [[1.21, 3.31, 7.22], [3.4, 0.47, 7.25], [3.82, 3.24, 7.39], [0.03, 4.9, 7.66], [4.98, 1.58, 7.69], [0.85, 6.81, 7.74], [3.27, 5.32, 8.55], [2.53, 3.36, 8.97], [2.54, 7.16, 8.99], [1.27, 1.67, 9.32], [0.75, 4.51, 9.42], [3.82, 1.63, 9.43], [1.26, 6.79, 10.79], [3.22, 3.94, 10.84], [3.78, 6.7, 10.93], [0.02, 1.24, 11.1], [5.02, 5.04, 11.25], [0.7, 3.07, 11.7], [3.21, 1.58, 12.15], [2.52, 6.87, 12.65], [2.52, 3.38, 12.78], [1.26, 5.2, 12.92], [0.69, 0.69, 13.0], [3.78, 5.09, 13.03], [1.26, 3.04, 14.44], [3.21, 0.19, 14.48], [3.78, 2.92, 14.55], [0.0, 4.74, 14.7], [0.0, 1.25, 14.82], [0.69, 6.54, 15.33], [3.21, 5.05, 15.76], [2.52, 3.11, 16.27], [2.52, 6.85, 16.4], [1.26, 1.43, 16.54], [0.69, 4.16, 16.62], [3.78, 1.32, 16.65], [1.26, 6.51, 18.06], [3.21, 3.67, 18.09], [3.78, 6.39, 18.17], [0.0, 0.98, 18.31], [0.0, 4.72, 18.44], [0.69, 2.78, 18.95], [3.2, 1.29, 19.36], [2.53, 6.57, 19.89], [2.53, 3.09, 20.01], [1.27, 4.9, 20.17], [0.7, 0.41, 20.25], [3.79, 4.79, 20.29], [1.31, 2.74, 21.73], [3.25, 7.07, 21.73], [3.81, 2.64, 21.74], [0.01, 4.44, 21.99], [0.0, 0.98, 22.09], [0.7, 6.22, 22.58], [3.29, 4.74, 23.11], [2.57, 2.81, 23.48], [2.45, 6.61, 23.58], [1.22, 1.16, 23.84], [0.83, 3.88, 23.93], [3.71, 1.03, 23.75], [1.21, 10.55, 7.22], [3.4, 7.71, 7.25], [3.82, 10.48, 7.39], [0.03, 12.14, 7.66], [4.98, 8.82, 7.69], [0.85, 14.05, 7.74], [3.27, 12.56, 8.55], [2.53, 10.6, 8.97], [2.54, 14.4, 8.99], [1.27, 8.91, 9.32], [0.75, 11.75, 9.42], [3.82, 8.87, 9.43], [1.26, 14.03, 10.79], [3.22, 11.18, 10.84], [3.78, 13.94, 10.93], [0.02, 8.48, 11.1], [5.02, 12.28, 11.25], [0.7, 10.31, 11.7], [3.21, 8.82, 12.15], [2.52, 14.11, 12.65], [2.52, 10.62, 12.78], [1.26, 12.44, 12.92], [0.69, 7.93, 13.0], [3.78, 12.33, 13.03], [1.26, 10.28, 14.44], [3.21, 7.43, 14.48], [3.78, 10.16, 14.55], [0.0, 11.99, 14.7], [0.0, 8.49, 14.82], [0.69, 13.79, 15.33], [3.21, 12.29, 15.76], [2.52, 10.35, 16.27], [2.52, 14.09, 16.4], [1.26, 8.67, 16.54], [0.69, 11.4, 16.62], [3.78, 8.56, 16.65], [1.26, 13.75, 18.06], [3.21, 10.91, 18.09], [3.78, 13.63, 18.17], [0.0, 8.22, 18.31], [0.0, 11.96, 18.44], [0.69, 10.02, 18.93], [3.22, 8.52, 19.39], [2.52, 13.81, 19.89], [2.51, 10.33, 20.0], [1.24, 12.17, 20.15], [0.72, 7.64, 20.25], [3.76, 12.02, 20.28], [1.23, 10.04, 21.63], [3.25, 14.32, 21.73], [3.74, 9.85, 21.77], [4.99, 11.7, 21.97], [5.02, 8.21, 22.06], [0.68, 13.45, 22.65], [3.17, 11.99, 23.06], [2.47, 10.03, 23.45], [2.47, 13.83, 23.6], [1.34, 8.35, 23.54], [0.59, 10.96, 23.81], [3.78, 8.29, 23.96], [1.21, 17.79, 7.22], [3.4, 14.95, 7.25], [3.82, 17.72, 7.39], [0.03, 19.38, 7.66], [4.98, 16.06, 7.69], [0.85, 21.29, 7.74], [3.27, 19.8, 8.55], [2.53, 17.84, 8.97], [2.54, 21.64, 8.99], [1.27, 16.16, 9.32], [0.75, 18.99, 9.42], [3.82, 16.11, 9.43], [1.26, 21.27, 10.79], [3.22, 18.42, 10.84], [3.78, 21.18, 10.93], [0.02, 15.72, 11.1], [5.02, 19.52, 11.25], [0.7, 17.55, 11.7], [3.21, 16.06, 12.15], [2.52, 21.36, 12.65], [2.52, 17.86, 12.78], [1.26, 19.68, 12.92], [0.69, 15.17, 13.0], [3.78, 19.57, 13.03], [1.26, 17.52, 14.44], [3.21, 14.68, 14.48], [3.78, 17.4, 14.55], [0.0, 19.23, 14.7], [0.0, 15.73, 14.82], [0.69, 21.03, 15.33], [3.21, 19.53, 15.76], [2.52, 17.59, 16.27], [2.52, 21.33, 16.4], [1.26, 15.91, 16.54], [0.69, 18.64, 16.62], [3.78, 15.8, 16.65], [1.26, 20.99, 18.06], [3.21, 18.15, 18.09], [3.78, 20.88, 18.17], [0.0, 15.46, 18.31], [0.0, 19.2, 18.44], [0.69, 17.26, 18.94], [3.23, 15.76, 19.4], [2.51, 21.06, 19.86], [2.51, 17.57, 20.02], [1.24, 19.41, 20.16], [0.72, 14.89, 20.26], [3.77, 19.26, 20.28], [1.24, 17.31, 21.68], [3.26, 21.57, 21.66], [3.75, 17.11, 21.79], [4.99, 18.94, 21.97], [5.01, 15.45, 22.07], [0.69, 20.74, 22.6], [3.21, 19.24, 23.09], [2.46, 17.31, 23.53], [2.48, 21.09, 23.51], [1.35, 15.61, 23.54], [0.62, 18.3, 23.9], [3.81, 15.56, 23.91], [4.5, 7.46, 36.05], [3.27, 11.53, 35.74], [0.55, 9.58, 35.56], [1.92, 7.04, 35.66], [0.71, 12.48, 35.26], [3.08, 9.16, 35.08], [1.86, 10.81, 33.79], [4.18, 7.55, 33.53], [3.14, 12.96, 33.29], [4.36, 10.4, 33.2], [1.62, 8.53, 32.93], [0.62, 12.48, 32.65], [4.48, 14.14, 31.46], [1.82, 10.85, 31.21], [4.12, 8.99, 30.93], [1.92, 13.71, 30.87], [4.28, 11.81, 30.52], [1.59, 8.56, 30.32], [0.5, 10.21, 29.03], [4.46, 14.11, 28.91], [1.79, 12.32, 28.58], [3.05, 9.69, 28.51], [0.09, 7.82, 28.39], [4.3, 11.89, 27.87], [2.97, 13.56, 26.54], [0.26, 10.79, 25.56], [4.14, 8.36, 25.77], [0.51, 13.41, 26.36], [2.79, 11.01, 26.21], [1.54, 8.88, 26.62], [2.83, 0.22, 36.05], [1.6, 4.29, 35.74], [3.91, 2.34, 35.56], [0.25, 21.52, 35.66], [4.07, 5.24, 35.26], [1.4, 1.92, 35.08], [0.18, 3.57, 33.79], [2.5, 0.31, 33.53], [1.46, 5.72, 33.29], [2.68, 3.16, 33.2], [-0.06, 1.29, 32.93], [3.98, 5.24, 32.65], [2.8, 6.9, 31.46], [0.14, 3.61, 31.21], [2.45, 1.75, 30.93], [0.24, 6.47, 30.87], [2.56, 4.6, 30.55], [4.93, 1.32, 30.27], [3.69, 2.96, 29.04], [2.66, 6.9, 28.78], [4.92, 5.06, 28.53], [1.15, 2.48, 28.39], [3.62, 0.65, 28.17], [2.29, 4.65, 27.97], [1.08, 6.42, 26.53], [3.42, 2.98, 26.52], [1.04, 1.12, 25.77], [3.57, 5.72, 26.21], [0.8, 4.09, 25.73], [3.6, 0.75, 25.72], [1.15, 14.7, 36.05], [4.95, 18.78, 35.74], [2.23, 16.82, 35.56], [3.6, 14.28, 35.66], [2.39, 19.72, 35.26], [4.75, 16.41, 35.08], [3.54, 18.05, 33.79], [0.83, 14.79, 33.53], [4.82, 20.2, 33.29], [1.0, 17.65, 33.2], [3.3, 15.77, 32.93], [2.3, 19.72, 32.65], [1.13, 21.38, 31.46], [3.5, 18.09, 31.21], [0.77, 16.23, 30.93], [3.6, 20.95, 30.87], [0.92, 19.06, 30.54], [3.29, 15.78, 30.32], [2.2, 17.45, 29.09], [1.17, 21.36, 28.87], [3.62, 19.52, 28.61], [4.74, 16.88, 28.4], [1.94, 15.1, 28.29], [1.01, 19.06, 27.9], [4.91, 20.72, 26.66], [2.68, 17.65, 26.6], [4.11, 15.58, 25.71], [2.38, 20.46, 26.38], [0.15, 18.28, 25.64], [1.52, 15.62, 25.9]], "largest_force_eV_per_A": 0.019}, "notes_on_the_results": {"warnings": ["The joined cell has rearranged, moving an atom of Cu in CuAl₂ by 1.8 Å, and another search could end elsewhere."]}, "run_times": ["structure search with the learned potential PET-MAD and D3 (270 atoms): 745 s on 16 vCPUs (Intel Xeon).", "r²SCAN+rVV10 potentials and edges of a bulk crystal in our DFT code (12 atoms): 10 s on 16 vCPUs (Intel Xeon).", "HSE06 band edges of a bulk crystal in our DFT code (12 atoms): 11 s on 16 vCPUs (AMD EPYC).", "r²SCAN+rVV10 relaxation of a slab in our DFT code, 5 runs (90 to 270 atoms): 223 to 3,831 s each on 16 vCPUs (AMD EPYC, Intel Xeon).", "r²SCAN+rVV10 single point of a slab in our DFT code, 2 runs (270 atoms): 455 to 697 s each on 60 vCPUs (AMD EPYC, Intel Xeon).", "r²SCAN+rVV10 single point of a slab in our DFT code, 3 runs (90 to 180 atoms): 153 to 399 s each on 16 vCPUs (Intel Xeon)."]}